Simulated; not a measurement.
{"series": "Single impacts of Ar at 25 eV on bare Si(100), with buckled dimers (p(2×2)), along the normal", "what_changes": "the aim", "about": "These values are gathered from the members' own records, and the series may have further members that aren't given here. A pair of members is compared in the methods that have both. The methods disagree on it if two put it in opposite orders, each by more than any stated margin, and it's otherwise too close to tell if one is within that margin. Signs are counted likewise. A percentage is null where the mean size is within the margin. Agreement between methods doesn't show that they're right.", "quantities": [{"quantity": "the share of its energy that the projectile takes away, in %", "methods_and_checks": ["Each value is from one trajectory of a neutral atom into a slab at rest, by Born–Oppenheimer dynamics in VASP in the functional that is named. It hasn't been checked against measurements. The periodic cells are small, which can change what leaves and the damage. Such cells were tested against much larger ones with Ar, on a learned potential. Where either cell lost an atom off its top, both lost as many in about 70%. The counts of broken bonds differed by 28% of their mean. Bonds are judged by distance."], "members": [{"member": "a point 0.1 Å from the highest Si atom", "note": "In r²SCAN: The Ar is reflected, and keeps 0.88 eV (3.5% of its energy). Nothing else leaves within 443 fs. Once relaxed, atoms of the slab that have moved by over 1 Å: 4 Si (the deepest began 4.1 Å beneath the host's top). The furthest move is 3.58 Å. Bonds between its remaining atoms that are broken: 4 Si–Si. New ones: 8 Si–Si (2.27 to 2.73 Å). Its own record lists a doubt.", "r²SCAN": 3.5}, {"member": "a point 0.1 Å from the middle of the widest gap between the top atoms", "note": "In r²SCAN: The Ar is reflected, and keeps 0.78 eV (3.1% of its energy). Nothing else leaves within 700 fs. The impact reaches the slab's back, so the slab wasn't relaxed. Its own record lists a doubt.", "r²SCAN": 3.1}, {"member": "point 1 of an evenly scattered sequence", "note": "In r²SCAN: The Ar is reflected, and keeps 1.07 eV (4.3% of its energy). Nothing else leaves within 463 fs. No bond is left broken or new.", "r²SCAN": 4.3}, {"member": "point 2 of an evenly scattered sequence", "note": "In r²SCAN: The Ar is reflected, and keeps 1.30 eV (5.2% of its energy). Nothing else leaves within 414 fs. Once relaxed, atoms of the slab that have moved by over 1 Å: 3 Si (the deepest began 2.7 Å beneath the host's top), of which 1 took a like atom's place. The furthest move is 4.66 Å. Bonds between its remaining atoms that are broken: 8 Si–Si. New ones: 8 Si–Si (2.27 to 2.43 Å).", "r²SCAN": 5.2}]}, {"quantity": "the projectile's greatest depth beneath the host's highest atom, in Å", "methods_and_checks": ["Each value is from one trajectory of a neutral atom into a slab at rest, by Born–Oppenheimer dynamics in VASP in the functional that is named. It hasn't been checked against measurements."], "members": [{"member": "a point 0.1 Å from the highest Si atom", "note": "Its own record lists a doubt.", "r²SCAN": 0.12}, {"member": "a point 0.1 Å from the middle of the widest gap between the top atoms", "note": "Its own record lists a doubt.", "r²SCAN": 2.93}, {"member": "point 1 of an evenly scattered sequence", "r²SCAN": 1.28}, {"member": "point 2 of an evenly scattered sequence", "r²SCAN": 1.31}]}, {"quantity": "the greatest kinetic energy of any of the slab's atoms, in eV", "methods_and_checks": ["Each value is from one trajectory of a neutral atom into a slab at rest, by Born–Oppenheimer dynamics in VASP in the functional that is named. It hasn't been checked against measurements."], "members": [{"member": "a point 0.1 Å from the highest Si atom", "note": "Its own record lists a doubt.", "r²SCAN": 19.01}, {"member": "a point 0.1 Å from the middle of the widest gap between the top atoms", "note": "Its own record lists a doubt.", "r²SCAN": 12.77}, {"member": "point 1 of an evenly scattered sequence", "r²SCAN": 4.22}, {"member": "point 2 of an evenly scattered sequence", "r²SCAN": 8.99}]}, {"quantity": "the potential energy at the step with the greatest force on the projectile, in eV", "methods_and_checks": ["Single points in VASP on structures from one r²SCAN trajectory for each member, counted from the slab at rest and the projectile far away. All the methods share those structures, and what an impact leaves is partly chance, so their agreement doesn't make a jump between members a trend. No such energy has been checked against a measurement."], "members": [{"member": "a point 0.1 Å from the highest Si atom", "note": "Its own record lists a doubt.", "r²SCAN": 9.76, "r²SCAN+rVV10": 9.63, "PBEsol": 9.28, "RPBE": 10.27}, {"member": "a point 0.1 Å from the middle of the widest gap between the top atoms", "note": "Its own record lists a doubt.", "r²SCAN": 13.47, "r²SCAN+rVV10": 13.29, "PBEsol": 12.56, "RPBE": 13.96}, {"member": "point 1 of an evenly scattered sequence", "r²SCAN": 8.86, "r²SCAN+rVV10": 8.7, "PBEsol": 8.16, "RPBE": 9.32}, {"member": "point 2 of an evenly scattered sequence", "r²SCAN": 10.47, "r²SCAN+rVV10": 10.31, "PBEsol": 9.69, "RPBE": 10.91}], "agreement": {"margin": 0.2, "all methods": {"on_each_member's_sign": {"agree": 4, "disagree": 0}, "on_each_pair's_order": {"agree": 6, "disagree": 0}}, "r²SCAN+rVV10 against r²SCAN": {"on_each_member's_sign": {"agree": 4, "disagree": 0}, "on_each_pair's_order": {"agree": 6, "disagree": 0}, "mean_difference": -0.158, "mean_absolute_difference_as_percent_of_the_mean_size": 1.5, "mean_absolute_difference_in_changes_between_members_as_percent_of_their_mean_size": 1.0}, "PBEsol against r²SCAN": {"on_each_member's_sign": {"agree": 4, "disagree": 0}, "on_each_pair's_order": {"agree": 6, "disagree": 0}, "mean_difference": -0.718, "mean_absolute_difference_as_percent_of_the_mean_size": 6.7, "mean_absolute_difference_in_changes_between_members_as_percent_of_their_mean_size": 9.4}, "RPBE against r²SCAN": {"on_each_member's_sign": {"agree": 4, "disagree": 0}, "on_each_pair's_order": {"agree": 6, "disagree": 0}, "mean_difference": 0.475, "mean_absolute_difference_as_percent_of_the_mean_size": 4.5, "mean_absolute_difference_in_changes_between_members_as_percent_of_their_mean_size": 1.7}}}, {"quantity": "the lasting energy of the relaxed slab and of all that left it, in eV", "methods_and_checks": ["Single points in VASP on structures from one r²SCAN trajectory for each member, counted from the slab at rest and the projectile far away. All the methods share those structures, and what an impact leaves is partly chance, so their agreement doesn't make a jump between members a trend. No such energy has been checked against a measurement. The periodic cells are small, which can change what leaves and the damage. Such cells were tested against much larger ones with Ar, on a learned potential. Where either cell lost an atom off its top, both lost as many in about 70%. The counts of broken bonds differed by 28% of their mean. Bonds are judged by distance."], "members": [{"member": "a point 0.1 Å from the highest Si atom", "note": "One k-point couples the damage to its periodic images, so each method's value includes +0.86 eV, by which a shifted 2×2 mesh changes r²SCAN's on the same structures. Its own record lists a doubt.", "r²SCAN": 4.21, "r²SCAN+rVV10": 4.09, "PBEsol": 2.67, "RPBE": 3.72}, {"member": "a point 0.1 Å from the middle of the widest gap between the top atoms", "note": "The impact reaches the slab's back, so the slab wasn't relaxed. Its own record lists a doubt."}, {"member": "point 1 of an evenly scattered sequence", "note": "No bond is left broken or new."}, {"member": "point 2 of an evenly scattered sequence", "note": "One k-point couples the damage to its periodic images, so each method's value includes +0.49 eV, by which a shifted 2×2 mesh changes r²SCAN's on the same structures.", "r²SCAN": 1.83, "r²SCAN+rVV10": 1.78, "PBEsol": 1.52, "RPBE": 1.92}], "agreement": {"margin": 0.3, "all methods": {"on_each_member's_sign": {"agree": 2, "disagree": 0}, "on_each_pair's_order": {"agree": 1, "disagree": 0}}, "r²SCAN+rVV10 against r²SCAN": {"on_each_member's_sign": {"agree": 2, "disagree": 0}, "on_each_pair's_order": {"agree": 1, "disagree": 0}, "mean_difference": -0.085, "mean_absolute_difference_as_percent_of_the_mean_size": 2.8, "mean_absolute_difference_in_changes_between_members_as_percent_of_their_mean_size": 2.9}, "PBEsol against r²SCAN": {"on_each_member's_sign": {"agree": 2, "disagree": 0}, "on_each_pair's_order": {"agree": 1, "disagree": 0}, "mean_difference": -0.925, "mean_absolute_difference_as_percent_of_the_mean_size": 30.6, "mean_absolute_difference_in_changes_between_members_as_percent_of_their_mean_size": 51.7}, "RPBE against r²SCAN": {"on_each_member's_sign": {"agree": 2, "disagree": 0}, "on_each_pair's_order": {"agree": 1, "disagree": 0}, "mean_difference": -0.2, "mean_absolute_difference_as_percent_of_the_mean_size": 9.6, "mean_absolute_difference_in_changes_between_members_as_percent_of_their_mean_size": 24.4}}}]}